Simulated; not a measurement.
{"formula": "Gd2Ti4O11", "space_group": "C2/c", "property": "refractive index and optical absorption", "method": {"name": "r²SCAN by independent particles, moved to HSE06's gap, without excitons, local fields, phonons or spin–orbit coupling", "program": "dft", "known_error": "We have no test on magnets, and in our tests on 54 other crystals with direct gaps over 1.2 eV, it missed the refractive index measured below the gap by 3% on average."}, "notes": ["In a magnet one shift for all transitions is crude, and those within an ion's own shell, which colour many such crystals, are missing. r²SCAN misplaces the f levels of Gd, so the transitions from or to them are unreliable.", "The onsets share the error of HSE06's gap. In our tests on 35 oxides of early transition metals to which it gave over 4 eV, HSE06's gap was always wider than the measured one, mostly an edge of absorption, by 1.0 eV on average.", "Coordinates of k are in the reciprocal axes of the conventional cell.", "The remaining notes are on the crystal's structure and ground state.", "In a wide-gap oxide of Ti, V, Nb, Ta, Mo or W, the gap in r²SCAN is typically 0 to 15% below the measured edge of absorption, by our tests.", "r²SCAN can choose the wrong magnetic order, or give one to a crystal that really has none."], "caution": "The crystal's structure or ground state is in some doubt; see the notes after the results.", "values": {"refractive_index_at_long_wavelengths": 2.16, "electronic_permittivity": 4.67, "refractive_index_at_589_nm": 2.22, "refractive_index_at_589_nm_by_polarisation": {"nearly perpendicular to the bc plane": 2.17, "along b": 2.24, "at 6° from c": 2.25}, "birefringence_at_long_wavelengths": 0.063, "birefringence_at_589_nm": 0.072, "abbe_number": 28, "onset_of_direct_absorption_at_1_per_μm_eV": 4.89, "onset_above_band_gap_eV": 0.01, "onset_of_direct_absorption_at_10_per_μm_eV": 5.0, "direct_absorption_at_589_nm_per_μm": 0, "efficiency_of_an_ideal_solar_cell_0.5_μm_thick_by_direct_absorption_percent": 0.0}, "structure": {"cell": {"a": 13.386, "b": 5.061, "c": 12.589, "beta": 108.85}, "sites": [["Gd", "8f", 0.1976, 0.0071, 0.0939], ["Ti", "8f", 0.0306, 0.4474, 0.9027], ["Ti", "8f", 0.1123, 0.0592, 0.3096], ["O", "4e", 0, 0.3472, 0.25], ["O", "8f", 0.0462, 0.1395, 0.6671], ["O", "8f", 0.0688, 0.347, 0.0564], ["O", "8f", 0.1401, 0.2748, 0.4416], ["O", "8f", 0.1607, 0.2325, 0.9025], ["O", "8f", 0.2212, 0.1764, 0.2757]], "relaxed_in": "r²SCAN", "starting_structure": "a guess, made by putting other elements into another crystal's structure, and relaxing or resizing it with learned potentials"}, "ground_state": {"method": "r²SCAN", "program": "dft", "energy_above_hull_meV_per_atom": 0, "magnetic_order": "antiferromagnetic", "kind_of_order_is_decided_in_this_method": false}, "notes_on_the_results": {"notes": ["Every transition is moved up by 1.24 eV, which makes the least direct gap 4.89 eV, as in HSE06. That is also its band gap, to within 0.02 eV.", "The transition across r²SCAN's least direct gap, at the zone-boundary point k = (1, 0, 0), is weak: its Kane energy 2|p|²/m is 0.41 eV, as a mean over polarisations. That is summed over the 2 transitions within about 0.03 eV of the lowest. The first transition at that point whose mean Kane energy is 1 eV or more lies 0.38 eV higher.", "The polarisations' onsets lie close together: their spread, from where one reaches 1 per μm to where all do, is 0.08 eV.", "Up to 12 eV, the mean ε₂, smoothed, has peaks of 6.3 at 6.4 eV and 7.3 at 8.6 eV.", "The remaining notes are on the crystal's structure and ground state.", "The magnetic order is undecided, since the lowest states are too close to rank with confidence."]}, "run_times": {"this_property": ["HSE06 single point with band energies (34 atoms, 16 k-points, bands at 2 k-points, spin-polarised): 2.0 min on 16 vCPUs (AMD EPYC).", "r²SCAN single point with independent-particle optics, 2 runs (34 atoms, 120 k-points, spin-polarised): 2.6 min (1 k-point for the optics, 143 empty bands) and 22 min (180 empty bands) on 16 vCPUs (AMD EPYC).", "Together these used 7.2 vCPU-hours."]}}